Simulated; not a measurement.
{"material": "amorphous As₂₉Ge₁₀Se₆₁", "family": "chalcogenide glasses", "design": {"Ge": 10, "As": 29, "Sb": 0, "Si": 0, "Ga": 0, "chalcogens": {"Se": 100}}, "nominal_atomic_percent": {"As": 29, "Ge": 10, "Se": 61.0}, "method": "One small cell of this glass, which a learned potential quenched from the melt. r²SCAN-D3 in the DFT code relaxed the atoms without spin, in a cell whose volume the potential had set, and HSE06 was run on the result. A gap lies between a cell's highest filled and lowest empty levels at Γ. The gap without tail states leaves about four orbitals per hundred atoms out of each band. The formation energy is from the elements' crystals, with no correction. The quench is many orders of magnitude faster than any real melt's, and the glass has no hydrogen or pores, so a deposited film may be denser or lighter. This composition may crystallise or unmix when it is really melted. In tests r²SCAN-D3 lowered the potential's resting cells by 20 to 75 meV/atom, so the potential's structures are approximate.", "check_against_measurements": "None of these values has been checked against measurements.", "atoms_in_the_cell": {"As": 24, "Ge": 8, "Se": 50}, "shows_crystalline_order": false, "formation_energy_ev_per_atom": -0.077, "r2scan_gap_ev": 1.447, "r2scan_gap_without_tail_states_ev": 1.832, "hse06_gap_ev": 1.942, "hse06_gap_without_tail_states_ev": 2.366, "relaxation": {"converged": true, "steps": 18, "energy_change_ev": -1.525, "largest_force_left_ev_per_angstrom": 0.028}, "structure_from_the_learned_potential": {"cubic_cell_side_angstrom": 13.669, "positions_angstrom": {"As": [[5.614, 13.269, 5.4], [5.652, 1.614, 6.929], [2.776, 5.831, 1.268], [13.433, 9.404, 4.714], [4.81, 6.797, 4.203], [9.993, 9.834, 9.182], [0.848, 12.771, 11.877], [3.463, 9.494, 8.434], [5.742, 9.746, 5.621], [10.693, 0.226, 1.901], [0.421, 10.245, 11.73], [5.401, 10.447, 0.417], [3.032, 8.492, 3.561], [11.052, 7.496, 11.575], [4.153, 2.129, 10.632], [12.499, 7.001, 9.453], [8.048, 2.212, 4.501], [7.548, 8.503, 11.86], [0.361, 5.582, 12.214], [7.442, 13.223, 0.969], [5.424, 8.191, 7.584], [7.462, 0.262, 9.707], [13.551, 13.173, 8.402], [0.959, 0.797, 4.3]], "Ge": [[11.019, 4.077, 2.978], [13.608, 3.077, 4.522], [1.627, 2.538, 7.571], [12.889, 11.768, 1.333], [2.816, 12.849, 1.581], [7.974, 2.881, 2.114], [3.369, 8.347, 11.397], [11.07, 8.154, 6.509]], "Se": [[7.472, 5.205, 2.229], [5.826, 3.004, 4.941], [1.97, 9.088, 13.169], [3.385, 3.556, 8.834], [1.001, 4.366, 6.197], [10.103, 3.033, 1.018], [12.937, 9.517, 7.097], [9.559, 13.406, 13.493], [9.48, 5.912, 3.296], [10.232, 12.118, 8.456], [4.546, 10.193, 10.507], [11.449, 8.084, 4.193], [12.229, 10.318, 13.217], [3.105, 3.713, 0.062], [4.731, 6.498, 11.967], [3.395, 10.154, 5.267], [1.866, 12.771, 9.697], [11.102, 6.111, 7.714], [1.27, 11.204, 2.354], [11.282, 2.77, 4.961], [6.379, 12.197, 12.744], [7.917, 1.578, 7.738], [6.111, 3.553, 10.754], [8.894, 6.727, 10.879], [7.766, 13.494, 4.321], [3.579, 4.915, 3.345], [5.033, 0.113, 9.594], [11.747, 5.695, 13.027], [12.875, 0.432, 0.856], [7.804, 2.066, 11.311], [8.967, 9.184, 0.059], [13.367, 4.866, 10.029], [11.066, 11.648, 2.841], [1.175, 7.444, 4.659], [4.205, 6.435, 6.513], [6.305, 1.737, 0.909], [8.003, 10.367, 10.372], [7.327, 9.662, 1.672], [2.433, 0.731, 6.234], [13.404, 1.865, 8.836], [4.865, 6.863, 0.617], [0.968, 3.317, 12.874], [9.007, 9.139, 7.076], [4.844, 11.826, 2.323], [2.219, 7.684, 9.435], [13.337, 4.461, 2.585], [2.638, 1.316, 2.664], [3.018, 13.059, 12.889], [11.841, 12.727, 10.063], [6.149, 11.64, 7.097]]}}, "structure_relaxed_by_dft": {"cubic_cell_side_angstrom": 13.669, "positions_angstrom": {"As": [[5.708, 13.374, 5.387], [5.732, 1.629, 7.049], [2.835, 5.648, 1.153], [13.392, 9.179, 4.184], [4.82, 6.796, 4.281], [9.864, 9.744, 8.698], [0.693, 12.748, 12.009], [3.637, 9.736, 8.376], [5.738, 9.721, 5.618], [10.565, 0.246, 2.368], [0.128, 10.294, 12.061], [5.328, 10.719, 0.199], [3.3, 8.585, 3.292], [11.075, 7.641, 11.343], [4.229, 2.113, 10.696], [12.44, 7.158, 9.161], [8.29, 2.308, 4.73], [7.508, 8.419, 11.49], [0.445, 5.701, 11.993], [7.379, 13.234, 1.196], [5.437, 8.165, 7.583], [7.608, 0.309, 9.771], [13.469, 13.17, 8.5], [1.055, 0.648, 4.451]], "Ge": [[11.105, 3.94, 3.302], [0.072, 2.936, 4.719], [1.66, 2.493, 7.752], [12.833, 11.848, 1.811], [2.768, 12.862, 1.651], [8.0, 2.984, 2.357], [3.129, 8.511, 11.323], [11.167, 8.029, 6.145]], "Se": [[7.724, 5.368, 2.436], [6.124, 3.156, 5.221], [1.861, 9.096, 13.237], [3.426, 3.559, 8.921], [1.184, 4.284, 6.299], [10.211, 3.025, 1.312], [13.18, 9.188, 6.621], [9.56, 13.396, 0.221], [9.327, 5.414, 4.156], [10.284, 12.02, 8.088], [4.487, 10.3, 10.616], [11.496, 7.714, 3.828], [12.144, 10.349, 0.107], [2.906, 3.569, 13.598], [4.251, 6.451, 11.653], [3.374, 10.078, 5.199], [1.673, 12.407, 9.84], [10.934, 6.15, 7.596], [1.316, 11.25, 2.577], [11.423, 2.519, 5.194], [6.406, 12.568, 12.771], [7.98, 1.69, 7.85], [6.205, 3.511, 10.756], [8.968, 6.64, 10.836], [7.929, 13.582, 4.469], [3.833, 4.842, 3.205], [5.202, 0.105, 9.669], [11.876, 5.979, 12.857], [12.773, 0.521, 1.419], [7.74, 1.968, 11.528], [8.783, 9.607, 13.177], [13.538, 5.13, 9.727], [11.095, 11.677, 3.356], [1.277, 7.405, 3.786], [3.891, 6.618, 6.488], [6.359, 1.837, 1.16], [7.697, 10.043, 9.688], [7.234, 9.56, 1.246], [2.39, 0.584, 6.497], [13.395, 1.858, 8.979], [4.917, 6.502, 0.224], [0.674, 3.468, 12.884], [9.209, 9.363, 6.41], [4.836, 11.843, 2.271], [2.117, 8.038, 9.241], [13.408, 4.336, 2.833], [2.69, 1.277, 2.827], [2.905, 13.003, 12.943], [11.529, 12.813, 9.926], [6.12, 11.644, 7.027]]}}, "run_times": ["a learned potential's quench at 0.5 K/ps in LAMMPS, 4 melts to a run, 4 runs (400 atoms): 4,540 to 6,723 s each on 4 vCPUs (AMD EPYC).", "a learned potential's quench of 6 small cells in LAMMPS (82 atoms): 177 s on 4 vCPUs (AMD EPYC).", "r²SCAN-D3 relaxation, 6 runs (77 to 82 atoms): 105 to 605 s each on 16 vCPUs (AMD EPYC, Intel Xeon).", "r²SCAN-D3 single point, 6 runs (77 to 82 atoms): 7 to 19 s each on 16 vCPUs (AMD EPYC, Intel Xeon).", "HSE06 single point, 6 runs (77 to 82 atoms): 38 to 56 s each on 16 vCPUs (AMD EPYC, Intel Xeon)."]}